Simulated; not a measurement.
{"series": "Pairs of F on a site of O with a defect on a site of O in α-Al2O3, at the charge +2", "what_changes": "the partner", "about": "These values are gathered from the members' own records, and the series may have further members that aren't given here. A pair of members is compared in the methods that have both. The methods disagree on it if two put it in opposite orders, each by more than any stated margin, and it's otherwise too close to tell if one is within that margin. Signs are counted likewise. A percentage is null where the mean size is within the margin. Agreement between methods doesn't show that they're right.", "quantities": [{"quantity": "the relaxation volume with the Fermi level tied to the conduction band's edge, in Å³", "methods_and_checks": ["Plane-wave PAW DFT, from supercells' stresses, with each method on its own lattice. Against measurements, and as a share of their mean size, HSE06 missed the volumes of 12 dopants in Si, Ge, GaAs and diamond by 20% on average, the pressure shifts of 16 levels in Si, Ge, GaAs and InP by 19%, and the traceless dipoles of 6 defects in Si and diamond by 26%, with every clear sign right. Most of those levels' shifts are largely the band's own. No other host was checked, and so no oxide or nitride."], "members": [{"member": "C on a site of O", "note": "In the search this pair lay above its separated parts at every Fermi level, so it isn't bound, and would last only while they can't move.", "HSE06": 24.6, "DD-r²SCAN": 23.9, "r²SCAN": 24.2}, {"member": "Cl on a site of O", "note": "In the search this pair lay above its separated parts at every Fermi level, so it isn't bound, and would last only while they can't move.", "HSE06": 32.0, "DD-r²SCAN": 31.2, "r²SCAN": 31.6}, {"member": "F on a site of O", "note": "In the search this pair lay above its separated parts at every Fermi level, so it isn't bound, and would last only while they can't move.", "HSE06": 20.7, "DD-r²SCAN": 19.9, "r²SCAN": 20.2}, {"member": "N on a site of O", "note": "In the search this pair lay above its separated parts at every Fermi level, so it isn't bound, and would last only while they can't move.", "HSE06": 22.7, "DD-r²SCAN": 21.9, "r²SCAN": 22.3}], "agreement": {"margin": 0.7, "all methods": {"on_each_member's_sign": {"agree": 4, "disagree": 0}, "on_each_pair's_order": {"agree": 6, "disagree": 0}}, "DD-r²SCAN against HSE06": {"on_each_member's_sign": {"agree": 4, "disagree": 0}, "on_each_pair's_order": {"agree": 6, "disagree": 0}, "mean_difference": -0.775, "mean_absolute_difference_as_percent_of_the_mean_size": 3.1, "mean_absolute_difference_in_changes_between_members_as_percent_of_their_mean_size": 0.8}, "r²SCAN against HSE06": {"on_each_member's_sign": {"agree": 4, "disagree": 0}, "on_each_pair's_order": {"agree": 6, "disagree": 0}, "mean_difference": -0.425, "mean_absolute_difference_as_percent_of_the_mean_size": 1.7, "mean_absolute_difference_in_changes_between_members_as_percent_of_their_mean_size": 0.8}}}]}